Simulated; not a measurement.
{"material": "R-3m RbLuSe₂(10-14) on P-62m SrAs(10-10)", "family": "junctions of semiconductors and insulators", "design": {"substrate": "SrAs", "film": "RbLuSe2", "fit": 1}, "method": "One abrupt interface between two stoichiometric slabs in vacuum, at 0 K, with the film strained to the substrate. Indices are on the axes of each space group's standard setting. Each crystal was relaxed beforehand in r²SCAN+rVV10 in VASP. The learned potential PET-MAD ranked its faces and endings, and with D3 chose the arrangement, and but for magnetic metals and some other magnets set the film's thinning and inner displacements and each slab's far face, which DFT holds as they are. r²SCAN+rVV10 in our DFT code (PAW, 480 eV, dipole correction) relaxed up to 6 Å on each side of the interface, and the same atoms of each slab alone, for up to three pairs of endings. The values are those of the pair with the highest work of separation less the cost of its two cuts, which is the potential's less what the bare slabs gain in DFT. Band edges are those of the unstrained bulk crystals in HSE06, plus any spin–orbit shift from r²SCAN in VASP, lined up by the atoms' potentials in each slab's middle, and followed to the interface along any field there.", "check_against_measurements": {"summary": "The valence offsets were compared with published measurements on 103 pairs, whatever face was measured, and the conduction offsets on 40, many of them derived from measured gaps. They were 0.91 and 0.93 eV off (root mean square). Half of the valence offsets were within 0.38 eV, but 19 missed by over 1 eV, and the worst by 3.9 eV. Sorted afterwards, those with a face that is said to be made neutral by a partly filled plane, or with a warning of a field, did no better than predicting no change, and those with a gap of over 6 eV were about 1.2 eV off. The work and the dipole are unchecked. About a fifth of the library was added after this comparison: most of its magnets, ordered alloys and semimetals, every crystal of over 24 atoms, and those with Pr, Nd or a noble gas.", "properties": {"valence offset": {"bar": "missed, with a mean error in a change of 0.92 eV, against a bar of 0.35 and 1.76 for predicting no change", "least_change_taken_as_resolved": "0.95 eV"}, "conduction offset": {"bar": "missed, with a mean error in a change of 0.70 eV, against a bar of 0.35 and 1.42 for predicting no change", "least_change_taken_as_resolved": "0.95 eV"}}}, "known_limit": "Where our DFT code holds a lanthanide's 4f shell in the core, it uses pslibrary's PAW files with an added f projector. That projector was set by agreement with VASP, so a repeat in VASP isn't wholly independent.", "warnings": ["The 4f electrons of Lu are held in the core, as for a trivalent atom, by pslibrary's PAW files with an added f projector that was set by agreement with VASP.", "Nothing tests how far the two crystals would react in time, or whether this interface could be grown. Other faces, endings or oxygen contents can give very different values."], "substrate": {"formula": "SrAs", "space_group": "P-62m", "lattice_lengths_A": [8.263, 8.263, 6.242], "face": "(10-10)", "cells_in_the_ending": 1, "outer_planes_before_relaxing": "SrAs₂, Sr at 0.3 Å, Sr₂As₂ at 2.5 Å", "on_the_relaxed_bare_face": "each element's outermost atom lies at a depth of 0.0 Å for Sr and 0.0 Å for As", "hse06_gap_eV": 0.57, "r2scan_rvv10_gap_without_spin_orbit_coupling_eV": 0.3, "spin_orbit_coupling_included": true, "bare_ionisation_energy_eV": 3.34, "bare_electron_affinity_eV": 2.77}, "film": {"formula": "RbLuSe2", "space_group": "R-3m", "lattice_lengths_A": [4.111, 4.111, 23.668], "face": "(10-14)", "cells_in_the_ending": 1, "outer_planes_before_relaxing": "RbLuSe, Se at 0.5 Å", "on_the_relaxed_bare_face": "each element's outermost atom lies at a depth of 0.0 Å for Rb, 0.0 Å for Se and 0.5 Å for Lu", "note": "The lattice lengths are the unstrained crystal's, and the bare levels the strained film's.", "hse06_gap_eV": 2.65, "r2scan_rvv10_gap_without_spin_orbit_coupling_eV": 2.34, "spin_orbit_coupling_included": true, "bare_ionisation_energy_eV": 4.81, "bare_electron_affinity_eV": 2.15}, "fit": "4 cells of RbLuSe₂(10-14) on 3 of SrAs(10-10), with [1-210] along [1-210], in 154.7 Å² and 240 atoms; the film is strained by +1.7% and +0.5% in the plane and −0.2% along its normal", "values": {"valence_offset_eV": -1.43, "conduction_offset_eV": 0.65, "work_of_separation_J_per_m2": 0.69, "shortest_distance_across_A": 2.82, "interface_dipole_eV": 0.04, "alignment": "straddling (type I), with the lower conduction edge in SrAs and the higher valence edge in SrAs"}, "standard_errors": {}, "definitions": {"valence_offset_eV": "The film's valence edge less the substrate's.", "conduction_offset_eV": "The film's conduction edge less the substrate's.", "work_of_separation_J_per_m2": "The energy to part the interface into two relaxed slabs, with the film still strained.", "shortest_distance_across_A": "The shortest distance between an atom of the substrate and one of the film.", "interface_dipole_eV": "How far joining raises the film's levels against the substrate's, from where a common vacuum level puts them."}, "search": ["the learned potential PET-MAD, with D3's dispersion, relaxed 32 placings, and has a work of separation of 0.71 J/m² for this one", "SrAs ends, before relaxing and in one cell of its face, in SrAs₂, Sr at 0.3 Å, Sr₂As₂ at 2.5 Å", "RbLuSe₂ ends, before relaxing and in one cell of its face, in RbLuSe, Se at 0.5 Å"], "other_endings": [], "bonding": "shortest distance across 2.82 Å (Lu–As, the film's atom first); contacts within 1.17 times their covalent radii and 0.7 Å of both atoms' shortest: Lu–As 1.3 per nm² at 2.82–2.84 Å, Se–Sr 3.9 per nm² at 3.08–3.52 Å, Rb–As 2.6 per nm² at 3.25–3.87 Å, Rb–Sr 1.9 per nm² at 3.73–3.91 Å", "structure": {"cell_A": [[0.0, 8.263, 0.0], [-18.727, 0.0, 0.0], [0.0, 0.0, 60.48]], "symbols": "Sr As As Sr Sr Sr As As Sr As As Sr Sr As As Sr Sr Sr As As Sr As As Sr Sr As As Sr Sr Sr As As Sr As As Sr Sr As As Sr Sr Sr As As Sr As As Sr Sr As As Sr Sr Sr As As Sr As As Sr Sr As As Sr Sr Sr As As Sr As As Sr Sr As As Sr Sr Sr As As Sr As As Sr Sr As As Sr Sr Sr As As Sr As As Sr Sr As As Sr Sr Sr As As Sr As As Sr Sr As As Sr Sr Sr As As Sr As As Sr Sr As As Sr Sr Sr As As Sr As As Sr Sr As As Sr Sr Sr As As Sr As As Sr Se Rb Lu Se Se Rb Lu Se Se Rb Lu Se Se Rb Lu Se Se Rb Lu Se Se Rb Lu Se Se Rb Lu Se Se Rb Lu Se Se Rb Lu Se Se Rb Lu Se Se Rb Lu Se Se Rb Lu Se Se Rb Lu Se Se Rb Lu Se Se Rb Lu Se Se Rb Lu Se Se Rb Lu Se Se Rb Lu Se Se Rb Lu Se Se Rb Lu Se Se Rb Lu Se Se Rb Lu Se Se Rb Lu Se Se Rb Lu Se", "substrate_atoms": 144, "positions_from_the_learned_potential_A": [[-9.36, 2.33, 7.87], [-7.5, 0.03, 7.96], [-11.24, 0.03, 7.97], [-12.48, 5.6, 8.1], [-12.49, 1.59, 10.31], [-9.36, 7.09, 10.25], [-8.11, 4.14, 10.16], [-10.62, 4.14, 10.16], [-12.48, 5.41, 12.47], [-7.52, 0.0, 12.63], [-11.21, 0.0, 12.63], [-9.36, 2.66, 12.79], [-9.36, 6.8, 14.86], [-7.52, 4.13, 15.02], [-11.21, 4.13, 15.02], [-12.48, 1.28, 15.18], [-12.48, 5.7, 17.4], [-9.36, 2.93, 17.4], [-8.12, 0.0, 17.4], [-10.61, 0.0, 17.4], [-12.48, 1.28, 19.62], [-7.52, 4.13, 19.79], [-11.21, 4.13, 19.79], [-9.36, 6.8, 19.94], [-9.36, 2.66, 22.02], [-7.52, 8.26, 22.17], [-11.21, 8.26, 22.17], [-12.48, 5.41, 22.34], [-12.48, 1.57, 24.56], [-9.36, 7.06, 24.56], [-8.12, 4.13, 24.56], [-10.61, 4.13, 24.56], [-12.48, 5.41, 26.78], [-7.52, 0.0, 26.94], [-11.21, 0.0, 26.94], [-9.36, 2.66, 27.1], [-9.36, 6.8, 29.17], [-7.52, 4.13, 29.33], [-11.21, 4.13, 29.33], [-12.48, 1.28, 29.49], [-12.52, 5.69, 31.64], [-9.33, 2.88, 31.67], [-8.1, 8.24, 31.88], [-10.61, 8.21, 31.76], [-12.41, 1.3, 33.97], [-7.48, 4.15, 33.97], [-11.24, 3.99, 33.77], [-9.55, 6.39, 34.07], [-3.12, 2.33, 7.87], [-1.25, 0.03, 7.96], [-5.0, 0.03, 7.97], [-6.24, 5.6, 8.1], [-6.25, 1.59, 10.31], [-3.12, 7.09, 10.25], [-1.86, 4.14, 10.16], [-4.38, 4.14, 10.16], [-6.24, 5.41, 12.47], [-1.28, 0.0, 12.63], [-4.97, 0.0, 12.63], [-3.12, 2.66, 12.79], [-3.12, 6.8, 14.86], [-1.28, 4.13, 15.02], [-4.97, 4.13, 15.02], [-6.24, 1.28, 15.18], [-6.24, 5.7, 17.4], [-3.12, 2.93, 17.4], [-1.88, 0.0, 17.4], [-4.37, 0.0, 17.4], [-6.24, 1.28, 19.62], [-1.28, 4.13, 19.79], [-4.97, 4.13, 19.79], [-3.12, 6.8, 19.94], [-3.12, 2.66, 22.02], [-1.28, 8.26, 22.17], [-4.97, 8.26, 22.17], [-6.24, 5.41, 22.34], [-6.24, 1.57, 24.56], [-3.12, 7.06, 24.56], [-1.88, 4.13, 24.56], [-4.37, 4.13, 24.56], [-6.24, 5.41, 26.78], [-1.28, 0.0, 26.94], [-4.97, 0.0, 26.94], [-3.12, 2.66, 27.1], [-3.12, 6.8, 29.17], [-1.28, 4.13, 29.33], [-4.97, 4.13, 29.33], [-6.24, 1.28, 29.49], [-6.23, 5.72, 31.7], [-3.15, 2.98, 31.68], [-1.9, 0.06, 31.7], [-4.39, 0.04, 31.79], [-6.17, 1.44, 34.06], [-1.23, 4.24, 33.76], [-4.96, 4.21, 34.12], [-3.0, 6.61, 34.12], [-15.61, 2.33, 7.87], [-13.74, 0.03, 7.96], [-17.48, 0.03, 7.97], [-18.73, 5.6, 8.1], [-0.0, 1.59, 10.31], [-15.61, 7.09, 10.25], [-14.35, 4.14, 10.16], [-16.86, 4.14, 10.16], [0.0, 5.41, 12.47], [-13.76, 0.0, 12.63], [-17.45, 0.0, 12.63], [-15.61, 2.66, 12.79], [-15.61, 6.8, 14.86], [-13.76, 4.13, 15.02], [-17.45, 4.13, 15.02], [0.0, 1.28, 15.18], [0.0, 5.7, 17.4], [-15.61, 2.93, 17.4], [-14.36, 0.0, 17.4], [-16.85, 0.0, 17.4], [0.0, 1.28, 19.62], [-13.76, 4.13, 19.79], [-17.45, 4.13, 19.79], [-15.61, 6.8, 19.94], [-15.61, 2.66, 22.02], [-13.76, 8.26, 22.17], [-17.45, 8.26, 22.17], [0.0, 5.41, 22.34], [0.0, 1.57, 24.56], [-15.61, 7.06, 24.56], [-14.36, 4.13, 24.56], [-16.85, 4.13, 24.56], [0.0, 5.41, 26.78], [-13.76, 0.0, 26.94], [-17.45, 0.0, 26.94], [-15.61, 2.66, 27.1], [-15.61, 6.8, 29.17], [-13.76, 4.13, 29.33], [-17.45, 4.13, 29.33], [0.0, 1.28, 29.49], [-18.71, 5.81, 31.55], [-15.6, 2.91, 31.72], [-14.36, 8.24, 31.8], [-16.86, 0.03, 31.83], [-0.2, 1.52, 33.85], [-13.7, 4.05, 34.09], [-17.49, 4.16, 33.82], [-15.59, 6.47, 34.17], [-6.25, 3.97, 52.6], [-9.09, 1.9, 52.61], [-4.48, 1.9, 52.1], [-2.49, 3.97, 52.16], [-4.39, 1.9, 49.41], [-7.17, 3.97, 49.36], [-2.41, 3.97, 49.34], [-0.5, 1.9, 49.14], [-2.51, 3.98, 46.5], [-5.25, 1.9, 46.27], [-0.57, 1.89, 46.27], [-7.98, 3.94, 46.05], [-0.64, 1.92, 43.46], [-3.38, 3.96, 43.23], [-8.06, 3.96, 43.23], [-6.11, 1.88, 43.0], [-8.16, 3.94, 40.36], [-1.5, 1.91, 40.05], [-6.22, 1.92, 40.2], [-4.28, 3.91, 39.88], [-6.2, 1.8, 37.28], [-8.9, 8.16, 37.29], [-4.26, 8.03, 37.55], [-2.48, 1.59, 36.5], [-15.62, 3.97, 52.6], [-18.45, 1.9, 52.61], [-13.84, 1.9, 52.1], [-11.85, 3.97, 52.16], [-13.75, 1.9, 49.41], [-16.53, 3.97, 49.36], [-11.77, 3.97, 49.34], [-9.86, 1.9, 49.14], [-11.87, 3.98, 46.5], [-14.61, 1.9, 46.27], [-9.93, 1.89, 46.27], [-17.34, 3.94, 46.05], [-10.01, 1.92, 43.46], [-12.74, 3.96, 43.23], [-17.43, 3.96, 43.23], [-15.48, 1.88, 43.0], [-17.51, 3.96, 40.35], [-10.88, 1.92, 40.23], [-15.57, 1.94, 40.15], [-13.62, 3.98, 39.89], [-15.52, 1.83, 37.26], [-18.3, 7.93, 37.24], [-13.57, 8.12, 37.55], [-11.74, 1.81, 36.98], [-6.25, 8.1, 52.6], [-9.09, 6.03, 52.61], [-4.48, 6.04, 52.1], [-2.49, 8.1, 52.16], [-4.39, 6.03, 49.41], [-7.17, 8.1, 49.36], [-2.41, 8.1, 49.34], [-0.5, 6.03, 49.14], [-2.51, 8.11, 46.5], [-5.25, 6.03, 46.27], [-0.57, 6.03, 46.27], [-7.98, 8.07, 46.05], [-0.64, 6.05, 43.46], [-3.38, 8.09, 43.23], [-8.06, 8.09, 43.23], [-6.11, 6.01, 43.0], [-8.14, 8.08, 40.41], [-1.54, 5.95, 40.26], [-6.21, 5.96, 40.17], [-4.26, 8.09, 40.18], [-6.23, 6.09, 37.34], [-9.02, 3.86, 36.94], [-4.34, 3.95, 36.9], [-2.44, 6.02, 37.07], [-15.62, 8.1, 52.6], [-18.45, 6.03, 52.61], [-13.84, 6.04, 52.1], [-11.85, 8.1, 52.16], [-13.75, 6.03, 49.41], [-16.53, 8.1, 49.36], [-11.77, 8.1, 49.34], [-9.86, 6.03, 49.14], [-11.87, 8.11, 46.5], [-14.61, 6.03, 46.27], [-9.93, 6.03, 46.27], [-17.34, 8.07, 46.05], [-10.01, 6.05, 43.46], [-12.74, 8.09, 43.23], [-17.43, 8.09, 43.23], [-15.48, 6.01, 43.0], [-17.5, 8.09, 40.39], [-10.86, 5.99, 40.13], [-15.57, 5.98, 40.2], [-13.63, 8.09, 40.18], [-15.5, 6.09, 37.29], [-18.4, 3.97, 36.98], [-13.52, 4.0, 36.91], [-11.68, 6.27, 36.76]], "relaxed_positions_A": [[-9.36, 2.33, 7.87], [-7.5, 0.03, 7.96], [-11.24, 0.03, 7.97], [-12.48, 5.6, 8.1], [-12.49, 1.59, 10.31], [-9.36, 7.09, 10.25], [-8.11, 4.14, 10.16], [-10.62, 4.14, 10.16], [-12.48, 5.41, 12.47], [-7.52, 0.0, 12.63], [-11.21, 0.0, 12.63], [-9.36, 2.66, 12.79], [-9.36, 6.8, 14.86], [-7.52, 4.13, 15.02], [-11.21, 4.13, 15.02], [-12.48, 1.28, 15.18], [-12.48, 5.7, 17.4], [-9.36, 2.93, 17.4], [-8.12, 0.0, 17.4], [-10.61, 0.0, 17.4], [-12.48, 1.28, 19.62], [-7.52, 4.13, 19.79], [-11.21, 4.13, 19.79], [-9.36, 6.8, 19.94], [-9.36, 2.66, 22.02], [-7.52, 8.26, 22.17], [-11.21, 8.26, 22.17], [-12.48, 5.41, 22.34], [-12.48, 1.57, 24.56], [-9.36, 7.06, 24.56], [-8.12, 4.13, 24.56], [-10.61, 4.13, 24.56], [-12.48, 5.41, 26.78], [-7.52, 0.0, 26.94], [-11.21, 0.0, 26.94], [-9.36, 2.66, 27.1], [-9.36, 6.8, 29.17], [-7.52, 4.13, 29.33], [-11.21, 4.13, 29.33], [-12.48, 1.28, 29.49], [-12.52, 5.68, 31.65], [-9.33, 2.89, 31.69], [-8.1, 8.23, 31.87], [-10.61, 8.21, 31.75], [-12.42, 1.31, 33.96], [-7.49, 4.13, 34.0], [-11.24, 3.99, 33.8], [-9.56, 6.41, 34.08], [-3.12, 2.33, 7.87], [-1.25, 0.03, 7.96], [-5.0, 0.03, 7.97], [-6.24, 5.6, 8.1], [-6.25, 1.59, 10.31], [-3.12, 7.09, 10.25], [-1.86, 4.14, 10.16], [-4.38, 4.14, 10.16], [-6.24, 5.41, 12.47], [-1.28, 0.0, 12.63], [-4.97, 0.0, 12.63], [-3.12, 2.66, 12.79], [-3.12, 6.8, 14.86], [-1.28, 4.13, 15.02], [-4.97, 4.13, 15.02], [-6.24, 1.28, 15.18], [-6.24, 5.7, 17.4], [-3.12, 2.93, 17.4], [-1.88, 0.0, 17.4], [-4.37, 0.0, 17.4], [-6.24, 1.28, 19.62], [-1.28, 4.13, 19.79], [-4.97, 4.13, 19.79], [-3.12, 6.8, 19.94], [-3.12, 2.66, 22.02], [-1.28, 8.26, 22.17], [-4.97, 8.26, 22.17], [-6.24, 5.41, 22.34], [-6.24, 1.57, 24.56], [-3.12, 7.06, 24.56], [-1.88, 4.13, 24.56], [-4.37, 4.13, 24.56], [-6.24, 5.41, 26.78], [-1.28, 0.0, 26.94], [-4.97, 0.0, 26.94], [-3.12, 2.66, 27.1], [-3.12, 6.8, 29.17], [-1.28, 4.13, 29.33], [-4.97, 4.13, 29.33], [-6.24, 1.28, 29.49], [-6.23, 5.7, 31.71], [-3.15, 2.99, 31.7], [-1.9, 0.06, 31.69], [-4.4, 0.03, 31.79], [-6.17, 1.44, 34.06], [-1.26, 4.25, 33.81], [-4.96, 4.21, 34.16], [-3.0, 6.63, 34.13], [-15.61, 2.33, 7.87], [-13.74, 0.03, 7.96], [-17.48, 0.03, 7.97], [-18.73, 5.6, 8.1], [-0.0, 1.59, 10.31], [-15.61, 7.09, 10.25], [-14.35, 4.14, 10.16], [-16.86, 4.14, 10.16], [0.0, 5.41, 12.47], [-13.76, 0.0, 12.63], [-17.45, 0.0, 12.63], [-15.61, 2.66, 12.79], [-15.61, 6.8, 14.86], [-13.76, 4.13, 15.02], [-17.45, 4.13, 15.02], [0.0, 1.28, 15.18], [0.0, 5.7, 17.4], [-15.61, 2.93, 17.4], [-14.36, 0.0, 17.4], [-16.85, 0.0, 17.4], [0.0, 1.28, 19.62], [-13.76, 4.13, 19.79], [-17.45, 4.13, 19.79], [-15.61, 6.8, 19.94], [-15.61, 2.66, 22.02], [-13.76, 8.26, 22.17], [-17.45, 8.26, 22.17], [0.0, 5.41, 22.34], [0.0, 1.57, 24.56], [-15.61, 7.06, 24.56], [-14.36, 4.13, 24.56], [-16.85, 4.13, 24.56], [0.0, 5.41, 26.78], [-13.76, 0.0, 26.94], [-17.45, 0.0, 26.94], [-15.61, 2.66, 27.1], [-15.61, 6.8, 29.17], [-13.76, 4.13, 29.33], [-17.45, 4.13, 29.33], [0.0, 1.28, 29.49], [-18.71, 5.79, 31.58], [-15.61, 2.92, 31.74], [-14.37, 8.24, 31.81], [-16.87, 0.03, 31.84], [-0.21, 1.53, 33.84], [-13.72, 4.07, 34.11], [-17.48, 4.18, 33.88], [-15.59, 6.48, 34.18], [-6.25, 3.97, 52.59], [-9.09, 1.9, 52.6], [-4.48, 1.9, 52.09], [-2.49, 3.97, 52.15], [-4.39, 1.9, 49.4], [-7.17, 3.97, 49.35], [-2.4, 3.97, 49.33], [-0.49, 1.9, 49.12], [-2.51, 3.98, 46.49], [-5.24, 1.9, 46.26], [-0.56, 1.89, 46.26], [-7.98, 3.94, 46.04], [-0.64, 1.91, 43.45], [-3.38, 3.96, 43.22], [-8.06, 3.96, 43.22], [-6.11, 1.87, 42.99], [-8.13, 3.94, 40.38], [-1.5, 1.91, 40.02], [-6.2, 1.91, 40.19], [-4.29, 3.91, 39.88], [-6.18, 1.79, 37.31], [-8.9, 8.19, 37.28], [-4.26, 8.01, 37.54], [-2.48, 1.59, 36.52], [-15.61, 3.97, 52.59], [-18.45, 1.9, 52.6], [-13.84, 1.9, 52.09], [-11.85, 3.97, 52.15], [-13.75, 1.9, 49.4], [-16.53, 3.97, 49.35], [-11.77, 3.97, 49.33], [-9.86, 1.9, 49.12], [-11.87, 3.98, 46.49], [-14.61, 1.9, 46.26], [-9.93, 1.89, 46.26], [-17.34, 3.94, 46.04], [-10.0, 1.91, 43.45], [-12.74, 3.96, 43.22], [-17.42, 3.96, 43.22], [-15.47, 1.87, 42.99], [-17.49, 3.96, 40.37], [-10.87, 1.92, 40.21], [-15.56, 1.94, 40.14], [-13.63, 3.97, 39.89], [-15.51, 1.83, 37.29], [-18.28, 7.94, 37.21], [-13.57, 8.12, 37.55], [-11.75, 1.82, 36.98], [-6.25, 8.1, 52.59], [-9.09, 6.03, 52.6], [-4.48, 6.03, 52.09], [-2.49, 8.1, 52.15], [-4.39, 6.03, 49.4], [-7.17, 8.1, 49.35], [-2.4, 8.1, 49.33], [-0.49, 6.03, 49.12], [-2.51, 8.11, 46.49], [-5.24, 6.03, 46.26], [-0.56, 6.02, 46.26], [-7.98, 8.07, 46.04], [-0.64, 6.05, 43.45], [-3.38, 8.09, 43.22], [-8.06, 8.09, 43.22], [-6.11, 6.01, 42.99], [-8.11, 8.08, 40.43], [-1.52, 5.96, 40.25], [-6.2, 5.95, 40.17], [-4.26, 8.09, 40.17], [-6.23, 6.07, 37.37], [-9.0, 3.86, 36.95], [-4.32, 3.93, 36.91], [-2.45, 6.02, 37.09], [-15.61, 8.1, 52.59], [-18.45, 6.03, 52.6], [-13.84, 6.03, 52.09], [-11.85, 8.1, 52.15], [-13.75, 6.03, 49.4], [-16.53, 8.1, 49.35], [-11.77, 8.1, 49.33], [-9.86, 6.03, 49.12], [-11.87, 8.11, 46.49], [-14.61, 6.03, 46.26], [-9.93, 6.02, 46.26], [-17.34, 8.07, 46.04], [-10.0, 6.05, 43.45], [-12.74, 8.09, 43.22], [-17.42, 8.09, 43.22], [-15.47, 6.01, 42.99], [-17.47, 8.09, 40.4], [-10.85, 5.99, 40.12], [-15.55, 5.98, 40.18], [-13.63, 8.09, 40.17], [-15.48, 6.09, 37.32], [-18.38, 3.98, 37.0], [-13.52, 4.0, 36.92], [-11.69, 6.25, 36.8]], "largest_force_eV_per_A": 0.066}, "run_times": ["structure search with the learned potential PET-MAD and D3 (240 atoms): 235 s on 16 vCPUs (AMD EPYC).", "r²SCAN+rVV10 potentials and edges of a bulk crystal in our DFT code (12 atoms): 8 s on 16 vCPUs (AMD EPYC).", "HSE06 band edges of a bulk crystal in our DFT code (12 atoms): 22 s on 16 vCPUs (AMD EPYC).", "r²SCAN+rVV10 potentials and edges of a bulk crystal in our DFT code (4 atoms): 6 s on 16 vCPUs (AMD EPYC).", "HSE06 band edges of a bulk crystal in our DFT code (4 atoms): 39 s on 16 vCPUs (AMD EPYC).", "r²SCAN+rVV10 relaxation of a slab in our DFT code (240 atoms): 3,032 s on 60 vCPUs (Intel Xeon).", "r²SCAN+rVV10 single point of a slab in our DFT code (240 atoms): 5,483 s on 60 vCPUs (Intel Xeon).", "r²SCAN+rVV10 relaxation of a slab in our DFT code (144 atoms): 605 s on 16 vCPUs (Intel Xeon).", "r²SCAN+rVV10 single point of a slab in our DFT code (144 atoms): 515 s on 16 vCPUs (Intel Xeon).", "r²SCAN+rVV10 relaxation of a slab in our DFT code (96 atoms): 819 s on 16 vCPUs (Intel Xeon).", "r²SCAN+rVV10 single point of a slab in our DFT code (96 atoms): 758 s on 16 vCPUs (Intel Xeon)."]}